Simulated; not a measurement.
{"series": "Substitutional Mg at the prismatic ⟨a⟩ edge dislocation in hcp elements", "what_changes": "the host", "about": "These values are gathered from the members' own records, and the series may have further members that aren't given here. A pair of members is compared in the methods that have both. The methods disagree on it if two put it in opposite orders, each by more than any stated margin, and it's otherwise too close to tell if one is within that margin. Signs are counted likewise. A percentage is null where the mean size is within the margin. Agreement between methods doesn't show that they're right.", "quantities": [{"quantity": "the binding energy at the best place found, in eV (positive for attraction)", "methods_and_checks": ["Plane-wave PAW DFT, on periodic arrays of dislocations 1 to 4 nm apart. PBEsol relaxed the structures, or RPBE those of Fe, Co and Ni, and the other methods are single points. This kind of calculation narrowly missed its check against measurements. r²SCAN gave 9 of 13 bindings within a factor of 1.5 (median error 18%), while H in Al, N in Fe, O in Ta and Ag in Al were 36 to 70% too weak. Differences between like cases had 13 of 16 signs right, but a median error of 53%, where 50% was allowed. That covers only the hosts Al, Fe, Ni, Cu, Ag, Ta and W."], "members": [{"member": "Ti"}, {"member": "Co", "note": "Its record lists doubts."}, {"member": "Zr", "PBEsol": 0.04, "r²SCAN": 0.14, "RPBE": 0.13}, {"member": "Ru"}]}]}